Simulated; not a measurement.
{"conductor": "Zn (hcp)", "grain_boundary": "asymmetric 85° boundary (8 -1 -7 -13)/(-11 7 4 1)", "method": "A search on learned potentials, whose proposals DFT was to relax.", "no_result": "In no trial of the search, on learned potentials, did the boundary stay in place between two sound grains. So DFT had no structure to relax. This is a failure of the search, and says nothing of the real boundary.", "run_times": ["r²SCAN relaxation of the bulk, in the DFT code (2 atoms): 10 s on 16 vCPUs (AMD EPYC).", "r²SCAN relaxation of the two strained crystals, in the DFT code (2 atoms): 18 s on one H200.", "search for the boundary's low forms, on the learned potentials NEP89, PET-MAD-XS and PET-MAD, 2 runs: 2,897 to 3,907 s each on 32 vCPUs (AMD EPYC)."]}